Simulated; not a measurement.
{"formula": "CuCr4GeS8", "space_group": "F-43m", "property": "Bader charges", "method": {"name": "r²SCAN, with Bader's analysis of the density", "program": "our DFT code", "known_error": "In our tests on over 100 crystals, our DFT code's and VASP's mean charges of an element differed by 0.01 e in the median, and by about 0.3 e at most, in perchlorates, where our DFT code's match a calculation with all the electrons."}, "notes": ["A Bader charge is not an oxidation state: in a salt it's usually smaller, and in an alloy it also counts how the atoms share the space.", "Our own script averages the atoms' charges, and gives any maximum of the density on a bond between two like atoms of a non-metal or metalloid to those atoms.", "Electrons between the atoms, as in an electride, count as an atom's unless the density has a maximum there.", "The remaining notes are on the crystal's structure and ground state.", "Without a U, r²SCAN can turn an insulating sulfide or selenide with moments into a metal, as r²SCAN did GaV₄S₈ in our tests, though most such metals had no gap in HSE06 either.", "r²SCAN can give a metal moments that are too large, or that the real one lacks, and can choose the wrong order."], "structure": {"cell": {"a": 9.994}, "sites": [["Cu", "4a", 0, 0, 0], ["Cr", "16e", 0.6287, 0.6287, 0.6287], ["Ge", "4c", 0.25, 0.25, 0.25], ["S", "16e", 0.387, 0.387, 0.387], ["S", "16e", 0.8669, 0.8669, 0.8669]], "relaxed_in": "r²SCAN", "starting_structure": "a guess, made by putting other elements into another crystal's structure, and relaxing or resizing it with learned potentials"}, "values": {"mean_charges_e": {"Cu": 0.59, "Cr": 1.4, "Ge": 1.11, "S": -0.91}, "mean_basin_volumes_Å3": {"Cu": 14.2, "Cr": 9.6, "Ge": 16.5, "S": 22.6}}, "ground_state": {"method": "r²SCAN", "program": "our DFT code", "energy_above_hull_meV_per_atom": 4, "magnetic_order": "ferromagnetic"}, "run_times": {"this_property": ["Our DFT code, r²SCAN single point with Bader charges (14 atoms, 432 k-points, spin-polarised): 24 s on 16 vCPUs (AMD EPYC)."]}}